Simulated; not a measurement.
{"formula": "Ca3Ir(CN)3", "space_group": "P6_3/m", "property": "Seebeck coefficient against doping and temperature", "of": {"carriers": "electrons"}, "method": {"name": "Boltzmann equation at a constant relaxation time, on HSE06's bands with spin–orbit coupling, as our own script fitted them to its levels and r²SCAN's", "program": "The DFT code and BoltzTraP2 26.3.1", "known_error": "In our tests on 16 doped crystals with gaps under 1 eV in r²SCAN, it missed 66 measured coefficients by 20 μV/K in the median, and nine in ten by under 70."}, "notes": ["BoltzTraP2 interpolated the bands from 99 k-points that symmetry leaves distinct, and misses further points near the edges by about 1 meV.", "Each mass is that of one parabolic band with as many electrons and the same conductivity or Seebeck coefficient.", "The values without an axis are for grains of all orientations side by side.", "While one sign of carrier conducts, the coefficient depends on how the relaxation time changes with energy, and not on its length. The second set of values has scattering in proportion to the density of states, which in doped crystals missed measurements by more, nearly always falling short, and sometimes had the wrong sign.", "The highest power factor is sought among the dopings of 10¹⁷ to 10²¹ per cm³ that give the coefficient the carriers' own sign, and leave the Fermi level within 0.5 eV of the gap.", "Doping only moves the Fermi level in the static crystal's bands, which is crude at 10²¹ per cm³. Phonon drag and polarons are left out, and whether the crystal can be so doped or so heated isn't calculated."], "caution": "Some of these results are doubtful; see the notes after them.", "values": {"net_doping_per_cm3": [1e+18, 1e+19, 1e+20, 1e+21], "seebeck_coefficient_microvolt_per_K": {"300 K": [-457, -263, -99, -24], "600 K": [-548, -352, -168, -48], "900 K": [-602, -405, -215, -70]}, "seebeck_coefficient_with_scattering_by_density_of_states_microvolt_per_K": {"300 K": [-406, -216, -67, -10], "600 K": [-498, -302, -124, -22], "900 K": [-550, -353, -166, -34]}, "seebeck_coefficient_by_axis_microvolt_per_K": {"a": {"300 K": [-457, -263, -99, -24], "600 K": [-549, -352, -168, -47], "900 K": [-602, -405, -215, -69]}, "c": {"300 K": [-456, -262, -98, -27], "600 K": [-546, -350, -166, -53], "900 K": [-599, -403, -213, -75]}}, "conductivity_over_relaxation_time_1e18_per_ohm_m_s": {"300 K": [0.041, 0.41, 3.9, 33], "600 K": [0.039, 0.39, 3.8, 33], "900 K": [0.038, 0.38, 3.7, 32]}, "conductivity_over_relaxation_time_by_axis_1e18_per_ohm_m_s": {"a": {"300 K": [0.052, 0.52, 5.0, 43], "600 K": [0.05, 0.5, 4.9, 42], "900 K": [0.049, 0.49, 4.8, 41]}, "c": {"300 K": [0.018, 0.18, 1.7, 14], "600 K": [0.017, 0.17, 1.7, 14], "900 K": [0.016, 0.16, 1.6, 14]}}, "undoped_seebeck_coefficient_microvolt_per_K": {"900 K": -588}, "undoped_seebeck_coefficient_with_scattering_by_density_of_states_microvolt_per_K": {"900 K": -794}, "undoped_seebeck_coefficient_by_axis_microvolt_per_K": {"a": {"900 K": -618}, "c": {"900 K": -426}}, "undoped_conductivity_over_relaxation_time_1e18_per_ohm_m_s": {"900 K": 0.0022}, "undoped_conductivity_over_relaxation_time_by_axis_1e18_per_ohm_m_s": {"a": {"900 K": 0.0028}, "c": {"900 K": 0.0011}}, "undoped_carriers_of_each_sign_per_cm3": {"900 K": 5e+16}, "fermi_level_above_the_conduction_band_bottom_eV": {"300 K": [-0.07, -0.01, 0.09, 0.43], "600 K": [-0.2, -0.08, 0.07, 0.42], "900 K": [-0.35, -0.17, 0.04, 0.41]}, "conductivity_mass_in_electron_masses": {"300 K": [0.69, 0.69, 0.72, 0.85], "600 K": [0.72, 0.72, 0.74, 0.86], "900 K": [0.74, 0.75, 0.76, 0.88]}, "seebeck_mass_in_electron_masses": {"300 K": [0.75, 0.75, 0.76, 0.8], "600 K": [0.77, 0.77, 0.78, 0.81], "900 K": [0.78, 0.78, 0.78, 0.8]}, "highest_power_factor_over_relaxation_time_1e10_W_per_m_K2_s": {"300 K": 4.0, "600 K": 11, "900 K": 20}, "doping_at_that_power_factor_per_cm3": {"300 K": 6e+19, "600 K": 2e+20, "900 K": 3e+20}, "seebeck_coefficient_at_that_power_factor_microvolt_per_K": {"300 K": -131, "600 K": -134, "900 K": -137}, "gap_of_these_bands_eV": 1.43}, "structure": {"cell": {"a": 8.564, "c": 5.067}, "sites": [["Ca", "6h", 0.3566, 0.0626, 0.25], ["Ir", "2c", "1/3", "2/3", 0.25], ["C", "6h", 0.1353, 0.7044, 0.25], ["N", "6h", 0.0185, 0.748, 0.25]], "relaxed_in": "r²SCAN", "starting_structure": "a guess, made by putting other elements into a known structure and scaling its cell"}, "ground_state": {"method": "r²SCAN", "program": "dft", "energy_above_hull_meV_per_atom": 13, "magnetic_order": "none"}, "notes_on_the_results": {"notes": ["The bands are r²SCAN's, corrected by a fit to HSE06's own levels at 36 k-points. Near the edges the fit misses a point that is left out of it by about 1 meV, on average.", "The bands have a gap of 1.43 eV, against a gap of 0.95 eV in r²SCAN with spin–orbit coupling.", "Within 0.3 eV of their bottom, the conduction bands have minima at Γ (one valley).", "The undoped values hang on the gap, and the coefficient above all on the assumption that electrons and holes have the same relaxation time. At 900 K they hold only for a perfect crystal, since a real one's defects can outnumber so few carriers. At 900 K the coefficient can be tens of μV/K off, since the sums count no state over 18 kT from the Fermi level. At 300 and 600 K the gap is too wide for the sums to give them.", "The remaining notes are on the crystal's structure and ground state.", "At its size, the gap in r²SCAN is typically 20 to 40% too narrow, by our tests, and can be under half the real one."]}, "run_times": {"this_property": ["r²SCAN+SOC single point with band energies, 5 runs (20 atoms, 96 k-points): from 14 s (bands at 4 k-points) to 56 s (bands at 57 k-points) on 16 vCPUs (AMD EPYC), summing to 2.5 min.", "Gaussian-process model of a hybrid's correction to the bands, 3 runs: 1 s each on 4 vCPUs, summing to 3 s.", "HSE06+SOC single point with band energies, 3 runs (20 atoms, 16 k-points, light settings): from 69 s to 1.8 min (both of those: bands at 9 k-points) on 32 vCPUs (AMD EPYC), summing to 4.4 min.", "BoltzTraP2, band interpolation and Boltzmann transport (20 atoms, 5 bands, 99 irreducible k-points): 3 s on 4 vCPUs (AMD EPYC).", "BoltzTraP2, band interpolation and search for valleys (20 atoms, 5 bands, 99 irreducible k-points): 2 s on 4 vCPUs (Intel Xeon).", "Together these used 3.0 vCPU-hours."]}}